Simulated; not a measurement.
{"formula": "Ge2B2O5", "space_group": "P1", "property": "lattice thermal conductivity", "of": {"temperature_K": 300}, "method": {"name": "the phonons' Boltzmann equation with three-phonon, four-phonon and isotope scattering, and wave-like tunnelling between branches, on forces from r²SCAN", "program": "The DFT code, phono3py 4.13 and FourPhonon 1.3, with our own scripts for the force constants", "known_error": "In our test of r²SCAN near 300 K on 44 crystals that are bonded in three dimensions, it lay typically 13% above single crystals' measured values and 50% above polycrystals', and one in ten was off by a factor of 2."}, "notes": ["The crystal is taken as perfectly ordered, and any mixing of its elements on one kind of site, as in a solid solution, would usually lower the conductivity, and greatly if their masses differ widely.", "The conductivity is a mean over directions, for the perfect lattice as it is at 0 K, whether or not that survives to this temperature.", "The force constants were fitted to the forces in 296 randomly displaced supercells, with Born charges found by perturbation theory with r²SCAN.", "The strongest bonds set the cubic forces' share, which says little of a loosely held atom.", "The carriers' medians are weighted by the heat that each mode carries, and that of the free path needn't be the product of the other two. These medians follow whichever modes still carry the heat, so more scattering can raise them.", "The carriers' speed along a direction is only its part that way, and the figures that name no direction are of the mean.", "Branches are counted from the lowest at each wavevector.", "The phonons' mesh has 245 wavevectors, and a listed mode's share of the heat is that of all its equivalent wavevectors together. The modes nearest Γ also stand for the longer waves that the mesh misses, so their shares, and those of the lowest frequencies, depend on the mesh.", "Tunnelling between branches is in the conductivity, and is left out of the shares of the heat and of the medians.", "An element's sites are numbered in the order in which the structure lists them.", "Wavevectors q are in the reciprocal axes of the conventional cell.", "The remaining notes are on the crystal's structure and ground state.", "The gap in r²SCAN is typically 20 to 30% too narrow, by our tests."], "values": {"conductivity_W_per_m_K": 2.7, "conductivity_by_axis_W_per_m_K": {"a": 2.4, "b": 1.9, "c": 3.8}, "principal_conductivities_W_per_m_K": [1.7, 2.5, 3.9], "isotopically_pure_conductivity_W_per_m_K": 2.7, "conductivity_in_100_nm_grains_W_per_m_K": 1.8, "conductivity_by_axis_within_one_100_nm_grain_W_per_m_K": {"a": 1.6, "b": 1.3, "c": 2.6}, "frequency_below_which_heat_is_carried_in_100_nm_grains_cm-1": {"50%": 50, "90%": 168}, "percent_of_heat_by_the_lowest_three_branches_in_100_nm_grains": 81, "lattice_thermal_diffusivity_mm2_per_s": 1.3, "isochoric_heat_capacity_MJ_per_m3_K": 2.12, "heat_carriers": {"median_free_path_nm": 49, "median_speed_km_per_s": 3.0, "median_lifetime_ps": 15, "percent_of_heat_capacity_that_carries_half_the_heat": 0.35}, "heat_carriers_along_the_best_direction": {"median_speed_km_per_s": 2.7, "median_lifetime_ps": 12, "percent_of_heat_capacity_that_carries_half_the_heat": 0.24}, "heat_carriers_along_the_worst_direction": {"median_speed_km_per_s": 1.7, "median_lifetime_ps": 16, "percent_of_heat_capacity_that_carries_half_the_heat": 0.19}, "frequency_below_which_heat_is_carried_cm-1": {"50%": 40, "90%": 97}, "percent_of_heat_by_frequency_cm-1": {"0 to 25": 11, "25 to 50": 51, "50 to 75": 25, "75 to 100": 4, "100 to 125": 1, "125 to 150": 1, "150 to 175": 1, "175 to 200": 1, "200 to 225": 1, "over 225": 5}, "percent_of_heat_by_branch": {"1": 31, "2": 34, "3": 23, "4": 1, "5": 1, "6": 0, "7 to 81": 9}, "modes_that_carry_the_most_heat": [{"branch": 2, "at": "q = (1/7, 0, 0)", "equivalent_wavevectors": 2, "frequency_cm-1": 28, "speed_km_per_s": 3.6, "lifetime_ps": 52, "percent_of_heat": 5.1}, {"branch": 1, "at": "q = (1/7, 0, 0)", "equivalent_wavevectors": 2, "frequency_cm-1": 16, "speed_km_per_s": 3.0, "lifetime_ps": 59, "percent_of_heat": 4.0}, {"branch": 3, "at": "q = (0, 0, 1/5)", "equivalent_wavevectors": 2, "frequency_cm-1": 52, "speed_km_per_s": 5.0, "lifetime_ps": 16, "percent_of_heat": 3.7}, {"branch": 2, "at": "q = (0, 0, 1/5)", "equivalent_wavevectors": 2, "frequency_cm-1": 34, "speed_km_per_s": 3.7, "lifetime_ps": 29, "percent_of_heat": 3.5}, {"branch": 1, "at": "q = (0, 0, 1/5)", "equivalent_wavevectors": 2, "frequency_cm-1": 28, "speed_km_per_s": 3.1, "lifetime_ps": 39, "percent_of_heat": 3.4}, {"branch": 2, "at": "q = (0, 1/7, 0)", "equivalent_wavevectors": 2, "frequency_cm-1": 23, "speed_km_per_s": 3.1, "lifetime_ps": 47, "percent_of_heat": 3.1}, {"branch": 2, "at": "q = (1/7, 1/7, 0)", "equivalent_wavevectors": 2, "frequency_cm-1": 27, "speed_km_per_s": 3.0, "lifetime_ps": 43, "percent_of_heat": 2.9}, {"branch": 3, "at": "q = (1/7, 0, 0)", "equivalent_wavevectors": 2, "frequency_cm-1": 36, "speed_km_per_s": 4.3, "lifetime_ps": 19, "percent_of_heat": 2.6}], "heat_capacity_weighted_anharmonic_linewidth_percent_of_frequency": 2.3, "cubic_forces_at_classical_thermal_displacements_percent_of_harmonic": 12, "four_phonon_percent_of_heat_carrying_phonons_scattering": 11, "tunnelling_percent_of_conductivity": 13}, "structure": {"cell": {"a": 6.598, "b": 7.088, "c": 7.686, "alpha": 76.7, "beta": 77.34, "gamma": 72.99}, "sites": [["Ge", "1a", 0, 0, 0], ["Ge", "1a", 0.0089, 0.0048, 0.5608], ["Ge", "1a", 0.1964, 0.4767, 0.3283], ["Ge", "1a", 0.5742, 0.9686, 0.8607], ["Ge", "1a", 0.6972, 0.4609, 0.6096], ["Ge", "1a", 0.7679, 0.4244, 0.1838], ["B", "1a", 0.0496, 0.6087, 0.7993], ["B", "1a", 0.1962, 0.2749, 0.699], ["B", "1a", 0.2046, 0.3166, 0.0078], ["B", "1a", 0.5095, 0.8182, 0.4039], ["B", "1a", 0.5388, 0.1186, 0.1699], ["B", "1a", 0.5529, 0.1175, 0.4889], ["O", "1a", 0.0129, 0.235, 0.0799], ["O", "1a", 0.0551, 0.1361, 0.7403], ["O", "1a", 0.0743, 0.4855, 0.6781], ["O", "1a", 0.1238, 0.5327, 0.96], ["O", "1a", 0.3227, 0.229, 0.8467], ["O", "1a", 0.3331, 0.2558, 0.521], ["O", "1a", 0.3383, 0.2793, 0.1468], ["O", "1a", 0.4924, 0.9245, 0.2339], ["O", "1a", 0.5086, 0.62, 0.4498], ["O", "1a", 0.542, 0.9111, 0.531], ["O", "1a", 0.6438, 0.1731, 0.2977], ["O", "1a", 0.6868, 0.1083, 0.9946], ["O", "1a", 0.686, 0.139, 0.6125], ["O", "1a", 0.9134, 0.4036, 0.3877], ["O", "1a", 0.9455, 0.8077, 0.7632]], "relaxed_in": "r²SCAN", "starting_structure": "a guess, made by putting other elements into another crystal's structure, and relaxing or resizing it with learned potentials"}, "ground_state": {"method": "r²SCAN", "program": "dft", "energy_above_hull_meV_per_atom": 100, "magnetic_order": "none"}, "notes_on_the_results": {"notes": ["The direction of the lowest principal value lies 21° from b.", "The conductivity would be 11% higher without four-phonon scattering, and unchanged in the relaxation-time approximation.", "Our own correction for the longest sound waves, which phono3py's mesh samples poorly, gives 20% of the conductivity.", "The grains' walls are taken to scatter every phonon. The conductivity in grains includes 0.35 W/(m K) of tunnelling, which was calculated again with the walls' scattering added to the modes' widths. The values by axis within one grain include tunnelling.", "Tunnelling isn't calculated again for the mean values without four-phonon scattering and with one isotope of each element, but is held at 0.35 W/(m K).", "By the fitted force constants, the lowest optical mode at Γ is 92 cm⁻¹, with 74% of its kinetic energy on Ge (30% on Ge5 and 11% on Ge6) and 23% on O; and the lowest mode of the waves that double the cell, at q = (1/2, 1/2, 0), is 23 cm⁻¹, with 48% of its kinetic energy on O, 40% on Ge (13% on Ge4 and 11% on Ge6) and 12% on B. Under 40 cm⁻¹ the fit can be off by tens of cm⁻¹, and can hide a weak instability. A mode can be low because its atoms are heavy, so these shares needn't show which atom is held most loosely.", "A separate calculation of its harmonic spectrum, by frozen waves, found no imaginary mode at its own wavevectors."]}, "run_times": {"this_property": ["Drawing of randomly displaced supercells: 9 s on 4 vCPUs (AMD EPYC).", "r²SCAN single point, 300 runs: from 4 s (108 atoms, 2 k-points) to 55 s (135 atoms, 4 k-points) on 16 vCPUs, summing to 43 min.", "r²SCAN DFPT permittivity and Born charges with their ground state (27 atoms, 36 k-points, further k-points of its own for the field's response): 39 s on 16 vCPUs (Intel Xeon).", "phono3py and FourPhonon, phonon Boltzmann transport with three-phonon scattering and randomly sampled four-phonon processes, after a fit of force constants to given forces (27 atoms, 245 three-phonon q-points): 1.8 h on 16 vCPUs (AMD EPYC).", "Together these used 41 vCPU-hours."]}}